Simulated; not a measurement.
{"formula": "Mo12P7", "space_group": "P-6", "property": "orbital make-up of the electronic states", "method": {"name": "r²SCAN, with Löwdin's projections of the states", "program": "our DFT code", "known_error": "In our tests on 61 crystals, our DFT code and VASP agreed within 0.05 eV on a centre and 1 point on a share nine times in ten, but another choice of orbitals often changes a share by 10 to 60% of itself, and typically moves a centre by 0.1 eV, or by 0.3 for an early metal's d and 0.7 for a metal's p."}, "notes": ["Our DFT code projects the states on free atoms' orbitals, made orthogonal by Löwdin's method, and our own script averages over energy, so counts and shares are approximate.", "A shell's centre is the mean energy of the middle 80% of its filled states, over all its element's atoms, and its marks are the means around their 10% and 90% points. Its count includes its share of the bonds, so a formally empty shell has one too.", "Energies are from the Fermi level, and states are counted down to −17 eV. A shell may have gaps between its marks, so its centre is a mean and needn't be a level. Weight in a distant band can pull a mark far out, and the centre too.", "Densities of states are of both spins, and are converged to about 5%, except beside narrow peaks and in dips. Those at the Fermi level are averaged over about 0.1 eV, so beside a steep edge they take in its tail.", "The rest of the states lies in shells that aren't named, such as most elements' outer s, or in no orbital, as between the atoms. Most metals' empty p shells aren't projected on, so their neighbours' counts and shares take in part of that weight."], "values": {"filled_shells": {"Mo 4d": {"electrons_per_atom": 5.4, "centre_eV": -3.17, "lower_mark_eV": -7.1, "upper_mark_eV": -0.7}, "P 3p": {"electrons_per_atom": 3.4, "centre_eV": -5.41, "lower_mark_eV": -7.2, "upper_mark_eV": -2.7}}, "states_at_the_fermi_level_per_eV_per_atom": 0.55, "mean_states_per_eV_per_atom_in_ranges_from_the_fermi_level": {"−1.5 to 0 eV": 0.57, "−0.3 to 0 eV": 0.54, "0 to 0.3 eV": 0.66, "0 to 1.5 eV": 0.78}, "shares_at_the_fermi_level_percent": {"Mo 4d": 86, "P 3p": 8, "the rest": 7}, "states_at_the_fermi_level_per_eV_per_atom_of_its_element": {"Mo 4d": 0.74, "P 3p": 0.12}}, "structure": {"cell": {"a": 9.876, "c": 3.206}, "sites": [["Mo", "3j", 0.0251, 0.2593, 0], ["Mo", "3j", 0.1286, 0.615, 0], ["Mo", "3k", 0.2298, 0.2027, 0.5], ["Mo", "3k", 0.4967, 0.1473, 0.5], ["P", "1a", 0, 0, 0], ["P", "3j", 0.4551, 0.3049, 0], ["P", "3k", 0.1776, 0.4591, 0.5]], "relaxed_in": "r²SCAN", "starting_structure": "a guess, made by putting other elements into another crystal's structure, and relaxing or resizing it with learned potentials"}, "ground_state": {"method": "r²SCAN", "program": "our DFT code", "energy_above_hull_meV_per_atom": 83, "magnetic_order": "none"}, "notes_on_the_results": {"notes": ["Within 1.5 eV of the Fermi level the density of states, per eV and atom and averaged over about 0.1 eV, is highest (0.98) at the upper end of that range. Within 1.5 eV of the Fermi level it is lowest (0.44) at −0.40 eV."]}, "run_times": {"this_property": ["Our DFT code, r²SCAN single point with density of states (19 atoms, 176 k-points, 1,280-point k-mesh for the density of states): 40 s on 16 vCPUs (AMD EPYC)."]}}